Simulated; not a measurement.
{"series": "Defects on a site of O in zircon-type ZrSiO4, at the charge 0", "what_changes": "the guest", "about": "These values are gathered from the members' own records, and the series may have further members that aren't given here. A pair of members is compared in the methods that have both. The methods disagree on it if two put it in opposite orders, each by more than any stated margin, and it's otherwise too close to tell if one is within that margin. Signs are counted likewise. A percentage is null where the mean size is within the margin. Agreement between methods doesn't show that they're right.", "quantities": [{"quantity": "the relaxation volume, in Å³", "methods_and_checks": ["Plane-wave PAW DFT, from supercells' stresses, with each method on its own lattice. Against measurements, and as a share of their mean size, HSE06 missed the volumes of 12 dopants in Si, Ge, GaAs and diamond by 20% on average, the pressure shifts of 16 levels in Si, Ge, GaAs and InP by 19%, and the traceless dipoles of 6 defects in Si and diamond by 26%, with every clear sign right. Most of those levels' shifts are largely the band's own. No other host was checked, and so no oxide or nitride."], "members": [{"member": "N on a site of O", "HSE06": 2.7, "DD-r²SCAN": 2.7, "r²SCAN": 2.6}, {"member": "a vacancy of O", "HSE06": -3.2, "DD-r²SCAN": -3.1, "r²SCAN": -3.1}], "agreement": {"margin": 0.7, "all methods": {"on_each_member's_sign": {"agree": 2, "disagree": 0}, "on_each_pair's_order": {"agree": 1, "disagree": 0}}, "DD-r²SCAN against HSE06": {"on_each_member's_sign": {"agree": 2, "disagree": 0}, "on_each_pair's_order": {"agree": 1, "disagree": 0}, "mean_difference": 0.05, "mean_absolute_difference_as_percent_of_the_mean_size": 1.7, "mean_absolute_difference_in_changes_between_members_as_percent_of_their_mean_size": 1.7}, "r²SCAN against HSE06": {"on_each_member's_sign": {"agree": 2, "disagree": 0}, "on_each_pair's_order": {"agree": 1, "disagree": 0}, "mean_difference": 0.0, "mean_absolute_difference_as_percent_of_the_mean_size": 3.4, "mean_absolute_difference_in_changes_between_members_as_percent_of_their_mean_size": 3.4}}}]}